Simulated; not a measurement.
{"series": "Core-level shifts of the host's atoms around a guest on a site of O next to a vacancy of O in hafnon, HfSiO₄", "what_changes": "the guest and the charge, and with them at times the shape or the kind of site", "about": "These values are gathered from the members' own records, and the series may have further members that aren't given here. A pair of members is compared in the methods that have both. The methods disagree on it if two put it in opposite orders, each by more than any stated margin, and it's otherwise too close to tell if one is within that margin. Signs are counted likewise. A percentage is null where the mean size is within the margin. Agreement between methods doesn't show that they're right.", "quantities": [{"quantity": "the O 1s shift of any O that is bonded to H, or else of the defect's own O, or else of the one whose bonds it changes most, or if our count of bonds finds none, of the one within 5.5 Å that has the largest initial-state shift, against its own site in the perfect crystal (or, if it's on none, the mean of the sites), in eV", "methods_and_checks": ["Each is a ΔSCF shift in VASP, with a whole core hole, on r²SCAN's structure in a cell of 180 sites, and is positive for a higher binding energy. A small v is a vacancy. This method missed its lab check: r²SCAN's shifts of hosts' atoms were a mean 56% off those measured for the same bonds at surfaces, at interfaces and in films, mostly too large at charged defects and too small at neutral ones, and its shifts of guests were 89% off. That of Si–H in silicon had the wrong sign, and no metal's line was checked."], "members": [{"member": "F_O–v_O(+1)", "note": "The O is on or near a site of its own, 2.4 Å from the nearest part of the defect, and has 1 Si at 1.65 Å and 2 Hf at 2.12 to 2.24 Å. It was chosen for its initial-state shift.", "r²SCAN": 0.44, "HSE06": 0.45, "PBEsol": 0.42}, {"member": "F_O–v_O(+3)", "note": "The O is on or near a site of its own, 1.7 Å from the nearest part of the defect, and has 2 Si at 1.70 to 1.72 Å and 2 Hf at 2.35 to 2.52 Å.", "r²SCAN": 2.97, "HSE06": 3.0, "PBEsol": 2.84}, {"member": "F_O–v_O(-1)", "note": "The O is on or near a site of its own, 4.8 Å from the nearest part of the defect, and has 1 Si at 1.75 Å and 2 Hf at 2.10 to 2.21 Å. It was chosen for its initial-state shift. With the hole the far atoms feel only part of the charge that they do of a hole in the perfect crystal (56% in r²SCAN). So some charge may have fallen towards that hole, or another final state may lie close by, and this shift is less sure.", "r²SCAN": -1.15, "HSE06": -1.16, "PBEsol": -1.06}, {"member": "N_O–v_O(+1)", "note": "The O is on or near a site of its own, 3.0 Å from the nearest part of the defect, and has 2 Si at 1.65 to 1.83 Å and 1 Hf at 2.25 Å.", "r²SCAN": 1.14, "HSE06": 1.14, "PBEsol": 1.06}, {"member": "N_O–v_O(+3)", "note": "The O is on or near a site of its own, 1.6 Å from the nearest part of the defect, and has 1 N at 1.57 Å, 1 Si at 1.72 Å and 1 Hf at 2.16 Å.", "r²SCAN": 2.95, "HSE06": 3.01, "PBEsol": 2.9}, {"member": "N_O–v_O(-1)", "note": "The O is on or near a site of its own, 2.5 Å from the nearest part of the defect, and has 1 Si at 1.64 Å and 2 Hf at 2.08 to 2.29 Å. It was chosen for its initial-state shift.", "r²SCAN": -0.68, "HSE06": -0.69, "PBEsol": -0.64}], "agreement": {"margin": 0.1, "all methods": {"on_each_member's_sign": {"agree": 6, "disagree": 0}, "on_each_pair's_order": {"agree": 14, "disagree": 0, "too_close_to_tell": 1}}, "HSE06 against r²SCAN": {"on_each_member's_sign": {"agree": 6, "disagree": 0}, "on_each_pair's_order": {"agree": 14, "disagree": 0, "too_close_to_tell": 1}, "mean_difference": 0.0133, "mean_absolute_difference_as_percent_of_the_mean_size": 1.3, "mean_absolute_difference_in_changes_between_members_as_percent_of_their_mean_size": 1.5}, "PBEsol against r²SCAN": {"on_each_member's_sign": {"agree": 6, "disagree": 0}, "on_each_pair's_order": {"agree": 14, "disagree": 0, "too_close_to_tell": 1}, "mean_difference": -0.025, "mean_absolute_difference_as_percent_of_the_mean_size": 4.4, "mean_absolute_difference_in_changes_between_members_as_percent_of_their_mean_size": 4.6}}}, {"quantity": "the Hf 4f shift of the defect's own Hf, or else of the one whose bonds it changes most, or if our count of bonds finds none, of the one within 5.5 Å that has the largest initial-state shift, against its own site in the perfect crystal (or, if it's on none, the mean of the sites), in eV", "methods_and_checks": ["Each is a ΔSCF shift in VASP, with a whole core hole, on r²SCAN's structure in a cell of 180 sites, and is positive for a higher binding energy. A small v is a vacancy. This method missed its lab check: r²SCAN's shifts of hosts' atoms were a mean 56% off those measured for the same bonds at surfaces, at interfaces and in films, mostly too large at charged defects and too small at neutral ones, and its shifts of guests were 89% off. That of Si–H in silicon had the wrong sign, and no metal's line was checked. In our tests on a few gas molecules, this PAW file for Hf, with its frozen core, made Hf 4f shifts from the HfO₂ molecule's line about 0.3 eV (19%) larger than all-electron ΔSCF's in PySCF."], "members": [{"member": "F_O–v_O(+3)", "note": "The Hf is on or near a site of its own, 2.2 Å from the nearest part of the defect, and has 7 O at 2.08 to 2.28 Å and 1 F at 2.20 Å.", "r²SCAN": 0.89, "HSE06": 0.91, "PBEsol": 0.89}, {"member": "F_O–v_O(-1)", "note": "The Hf is on or near a site of its own, 2.2 Å from the nearest part of the defect, and has 6 O at 2.09 to 2.31 Å and 1 F at 2.21 Å.", "r²SCAN": -1.04, "HSE06": -1.03, "PBEsol": -0.91}, {"member": "N_O–v_O(+1)", "note": "The Hf is on or near a site of its own, 2.2 Å from the nearest part of the defect, and has 6 O at 2.03 to 2.27 Å and 1 N at 2.15 Å.", "r²SCAN": -0.01, "HSE06": -0.01, "PBEsol": 0.02}, {"member": "N_O–v_O(+3)", "note": "The Hf is on or near a site of its own, 2.3 Å from the nearest part of the defect, and has 6 O at 2.02 to 2.31 Å and 1 N at 2.34 Å.", "r²SCAN": 1.01, "HSE06": 1.05, "PBEsol": 1.0}, {"member": "N_O–v_O(-1)", "note": "The Hf is on or near a site of its own, 2.1 Å from the nearest part of the defect, and has 1 N at 2.11 Å and 6 O at 2.14 to 2.29 Å.", "r²SCAN": -0.98, "HSE06": -0.98, "PBEsol": -0.9}], "agreement": {"margin": 0.1, "all methods": {"on_each_member's_sign": {"agree": 4, "disagree": 0, "too_close_to_tell": 1}, "on_each_pair's_order": {"agree": 9, "disagree": 0, "too_close_to_tell": 1}}, "HSE06 against r²SCAN": {"on_each_member's_sign": {"agree": 4, "disagree": 0, "too_close_to_tell": 1}, "on_each_pair's_order": {"agree": 9, "disagree": 0, "too_close_to_tell": 1}, "mean_difference": 0.014, "mean_absolute_difference_as_percent_of_the_mean_size": 1.8, "mean_absolute_difference_in_changes_between_members_as_percent_of_their_mean_size": 1.7}, "PBEsol against r²SCAN": {"on_each_member's_sign": {"agree": 4, "disagree": 0, "too_close_to_tell": 1}, "on_each_pair's_order": {"agree": 9, "disagree": 0, "too_close_to_tell": 1}, "mean_difference": 0.046, "mean_absolute_difference_as_percent_of_the_mean_size": 6.4, "mean_absolute_difference_in_changes_between_members_as_percent_of_their_mean_size": 6.0}}}]}